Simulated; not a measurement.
{"material": "Fm-3m YB₁₂(111) on R-3 CrCl₃(0001)", "family": "metals on semiconductors and insulators", "design": {"substrate": "CrCl3", "film": "YB12", "fit": 1}, "method": "One abrupt interface between two stoichiometric slabs in vacuum, at 0 K, with the film strained to the substrate. Indices are on the axes of each space group's standard setting. Each crystal was relaxed beforehand in r²SCAN+rVV10 in VASP. The learned potential PET-MAD ranked its faces and endings, and with D3 chose the arrangement, and but for magnetic metals and some other magnets set the film's thinning and inner displacements and each slab's far face, which DFT holds as they are. r²SCAN+rVV10 in our DFT code (PAW, 480 eV, dipole correction) relaxed up to 6 Å on each side of the interface, and the same atoms of each slab alone, for up to three pairs of endings. The values are those of the pair with the highest work of separation less the cost of its two cuts, which is the potential's less what the bare slabs gain in DFT. That pair's bare film is then compared, by its shape, with a table, made once beforehand, of the substrates that this library's calculations relaxed for the same cut of its face. Here the most like of them lies clearly above the lowest in a cell that tiles this one, of those with no more paired anions. So the film is also started from that lowest slab, strained to fit, and relaxed and run in the same way as the search's. It ends 0.75 J/m² lower, so the work of separation, the film's bare levels and the dipole are that film's. Band edges are those of the unstrained bulk crystals in HSE06, plus any spin–orbit shift, lined up by the atoms' potentials in each slab's middle, and followed to the interface along any field there.", "check_against_measurements": {"summary": "The barriers were compared with published measurements on 249 pairs, whatever face was measured and with a pair's two barriers related by its measured gap, and were 0.45 eV off for electrons and 0.53 for holes (root mean square), with the largest misses on wide gaps. Their differences between two substrates under one metal beat predicting none, though for electrons only narrowly without the gaps of over 5 eV, but those between two metals on one substrate didn't: they were 0.44 eV off against 0.38, though 70% of those measured at 0.2 eV or more had the right sign. The works were compared with those of 62 pairs, mostly from liquid drops on ceramics or glass and then raised by 28% (the median by which the solid metals' calculated surface energies exceed their liquids' measured surface tensions), and were 0.76 J/m² too high on average, most of all on nitrides, SiC and diamond, and their differences were worse than predicting none (1.04 against 0.54 J/m²). The dipole is unchecked. Where two metals' barriers were calculated to differ by 0.65 eV or more, the measured difference was typically a third of that, so a ranking of metals is the calculation's, and may not hold in real contacts. The 25 electron barriers that were calculated at 0.6 eV or less, with 1.5 eV or more for holes, were 0.5 eV too low on average. About a fifth of the library was added after this comparison: most of its magnets, ordered alloys and semimetals, every crystal of over 24 atoms, and those with Pr, Nd or a noble gas. Eleven electron barriers with those metals, seven of them Cr's, were then 0.77 eV off, or 0.43 without Cr on BN, which was 2.2 eV too low. Three more were stopped unfinished.", "properties": {"electron barrier": {"bar": "missed, with an error in a change of substrate of 0.63 eV, against a bar of 0.40 and 1.31 for predicting no change", "least_change_taken_as_resolved": "0.65 eV"}, "hole barrier": {"bar": "missed, with an error in a change of substrate of 0.80 eV, against a bar of 0.40 and 1.71 for predicting no change", "least_change_taken_as_resolved": "0.8 eV"}}, "failed": {"a barrier's change between two metals on one substrate": "an error of 0.44 eV, against a bar of 0.40 and 0.38 for predicting no change", "work of separation": "an error in a change of 1.04 J/m², against a bar of 0.45 and 0.54 for predicting no change"}}, "known_limit": "Against measurements of liquid metals on crystals with a gap, this method's works of separation did worse than predicting no change. They are those of ideal, clean faces, and can be many times the measured ones, above all on diamond, SiC and nitrides. Our DFT code often warns that a k-mesh, which is shifted off Γ, lacks the crystal's symmetry. For 107 bulk crystals with that warning, the HSE06 gaps were within 0.1 eV of VASP's. Its effect on the slabs is untested.", "warnings": ["HSE06 can miss a magnet's gap by over 1 eV. It makes those of iron(III)'s and chromium(III)'s oxides too wide, and those of manganese(II)'s compounds too narrow.", "Nothing tests how far the two crystals would react in time, or whether this interface could be grown. Other faces, endings or oxygen contents can give very different values."], "caution": "Some of these results are doubtful; see the notes after them.", "substrate": {"formula": "CrCl3", "space_group": "R-3", "lattice_lengths_A": [5.952, 5.952, 17.203], "face": "(0001)", "cells_in_the_ending": 1, "outer_planes_before_relaxing": "Cl₃, Cr₂ at 1.3 Å, Cl₃ at 2.7 Å", "on_the_relaxed_bare_face": "each element's outermost atom lies at a depth of 0.0 Å for Cl and 1.3 Å for Cr", "hse06_gap_eV": 3.9, "r2scan_rvv10_gap_without_spin_orbit_coupling_eV": 2.43, "spin_orbit_coupling_included": false, "bare_ionisation_energy_eV": 8.34, "bare_electron_affinity_eV": 4.44}, "film": {"formula": "YB12", "space_group": "Fm-3m", "lattice_lengths_A": [7.488, 7.488, 7.488], "face": "(111)", "cells_in_the_ending": 1, "outer_planes_before_relaxing": "B₆, B₃ at 1.5 Å, Y at 2.2 Å, B₃ at 2.9 Å", "on_the_relaxed_bare_face": "each element's outermost atom lies at a depth of 0.0 Å for B and 2.4 Å for Y", "note": "The lattice lengths are the unstrained crystal's, and the bare levels the strained film's.", "bare_work_function_eV": 5.13}, "fit": "4 cells of YB₁₂(111) on 3 of CrCl₃(0001), with [1-10] along [10-10], in 92.0 Å² and 252 atoms; the film is strained by −2.6% and −2.6% in the plane and +0.4% along its normal", "values": {"electron_barrier_eV": null, "hole_barrier_eV": null, "work_of_separation_J_per_m2": null, "shortest_distance_across_A": null, "interface_dipole_eV": null}, "standard_errors": {}, "definitions": {"electron_barrier_eV": "The substrate's conduction edge less the Fermi level.", "hole_barrier_eV": "The Fermi level less the substrate's valence edge.", "work_of_separation_J_per_m2": "The energy to part the interface into two relaxed slabs, with the film still strained.", "shortest_distance_across_A": "The shortest distance between an atom of the substrate and one of the film.", "interface_dipole_eV": "How far joining raises the film's levels against the substrate's, from where a common vacuum level puts them."}, "search": ["CrCl₃ ends, before relaxing and in one cell of its face, in Cl₃, Cr₂ at 1.3 Å, Cl₃ at 2.7 Å", "YB₁₂ ends, before relaxing and in one cell of its face, in B₆, B₃ at 1.5 Å, Y at 2.2 Å, B₃ at 2.9 Å", "the potential has no spin, and was given Al in place of Cr", "in the search, magnetic CrCl₃ kept its bulk's structure throughout"], "other_endings": null, "bonding": null, "magnetism": ["bulk CrCl₃ is ferromagnetic, with 3.0 µB on Cr and 3.0 µB for each formula unit, which came lowest from 8 collinear starts in VASP's r²SCAN before it was relaxed, though another nearly ties with it; longer and non-collinear orders weren't tried, and the real crystal's may differ", "in our DFT code's spheres, which differ from VASP's, its magnetic atoms nearest the interface have 2.7 µB on Cr, against 2.7 µB on Cr at the bare face; inside the slab they have 2.7 µB on Cr", "with spins started as in the bulk, the joined cell has 72.0 µB, and its parts 72.0"], "moments_of_the_structures_atoms_bohr_magnetons": [-0.01, -0.01, -0.01, 2.7, 2.7, -0.01, -0.01, -0.01, -0.01, -0.01, -0.01, 2.7, 2.7, -0.01, -0.01, -0.01, -0.01, -0.01, -0.01, 2.7, 2.7, -0.01, -0.01, -0.01, -0.01, -0.01, -0.01, 2.7, 2.7, -0.01, -0.01, -0.01, -0.01, -0.01, -0.01, 2.7, 2.7, -0.01, -0.01, -0.01, -0.01, -0.01, -0.01, 2.7, 2.7, -0.01, -0.01, -0.01, -0.01, -0.01, -0.01, 2.7, 2.7, -0.01, -0.01, -0.01, -0.01, -0.01, -0.01, 2.7, 2.7, -0.01, -0.01, -0.01, -0.01, -0.01, -0.01, 2.7, 2.7, -0.01, -0.01, -0.01, -0.01, -0.01, -0.01, 2.7, 2.7, -0.01, -0.01, -0.01, -0.01, -0.01, -0.01, 2.7, 2.7, -0.01, -0.01, -0.01, -0.01, -0.01, -0.01, 2.7, 2.7, -0.01, -0.01, -0.01, 0.0, 0.0, 0.0, 0.0, -0.0, 0.0, -0.0, 0.0, 0.0, 0.0, -0.0, 0.0, 0.0, 0.0, 0.0, -0.0, 0.0, 0.0, -0.0, -0.0, 0.0, 0.0, -0.0, -0.0, 0.0, -0.0, -0.0, 0.0, -0.0, -0.0, -0.0, -0.0, -0.0, -0.0, -0.0, -0.0, -0.0, -0.0, -0.0, 0.0, -0.0, -0.0, 0.0, -0.0, -0.0, -0.0, -0.0, -0.0, 0.0, 0.0, 0.0, 0.0, 0.0, -0.0, 0.0, 0.0, -0.0, 0.0, -0.0, -0.0, -0.0, 0.0, -0.0, 0.0, -0.0, 0.0, -0.0, -0.0, -0.0, -0.0, -0.0, 0.0, 0.0, 0.0, -0.0, -0.0, -0.0, -0.0, 0.0, -0.0, 0.0, 0.0, 0.0, -0.0, 0.0, -0.0, -0.0, 0.0, -0.0, 0.0, 0.0, 0.0, -0.0, 0.0, -0.0, -0.0, 0.0, -0.0, -0.0, -0.0, 0.0, -0.0, 0.0, -0.0, -0.0, -0.0, 0.0, -0.0, 0.0, -0.0, -0.0, -0.0, -0.0, 0.0, -0.0, 0.0, -0.0, -0.0, -0.0, -0.0, 0.0, -0.0, 0.0, -0.0, 0.0, 0.0, -0.0, 0.0, 0.0, 0.0, -0.0, 0.0, 0.0, 0.0, 0.0, -0.0, 0.0, -0.0, -0.0, 0.0, -0.0, -0.0, -0.0, 0.0, -0.0, 0.0, -0.0, 0.0, 0.0, 0.0, -0.0, -0.0, -0.0, -0.0, -0.0, -0.0], "structure": {"cell_A": [[8.927, 5.154, 0.0], [-8.927, 5.154, 0.0], [0.0, 0.0, 48.0]], "symbols": "Cl Cl Cl Cr Cr Cl Cl Cl Cl Cl Cl Cr Cr Cl Cl Cl Cl Cl Cl Cr Cr Cl Cl Cl Cl Cl Cl Cr Cr Cl Cl Cl Cl Cl Cl Cr Cr Cl Cl Cl Cl Cl Cl Cr Cr Cl Cl Cl Cl Cl Cl Cr Cr Cl Cl Cl Cl Cl Cl Cr Cr Cl Cl Cl Cl Cl Cl Cr Cr Cl Cl Cl Cl Cl Cl Cr Cr Cl Cl Cl Cl Cl Cl Cr Cr Cl Cl Cl Cl Cl Cl Cr Cr Cl Cl Cl B B B Y B B B B B B B B B B B B Y B B B B B B B B B B B B Y B B B B B B B B B B B B Y B B B B B B B B B B B B Y B B B B B B B B B B B B Y B B B B B B B B B B B B Y B B B B B B B B B B B B Y B B B B B B B B B B B B Y B B B B B B B B B B B B Y B B B B B B B B B B B B Y B B B B B B B B B B B B Y B B B B B B B B B", "substrate_atoms": 96, "positions_from_the_learned_potential_A": [[-0.88, 8.59, 6.71], [1.93, 6.77, 6.71], [-1.05, 5.25, 6.71], [-0.0, 6.87, 8.04], [-8.93, 5.15, 8.04], [0.88, 8.59, 9.37], [1.05, 5.25, 9.37], [-1.92, 6.78, 9.37], [2.1, 6.88, 12.44], [-7.0, 5.06, 12.44], [-4.03, 3.53, 12.44], [2.98, 5.15, 13.77], [-5.95, 3.44, 13.78], [3.86, 6.87, 15.11], [1.05, 8.69, 15.11], [-4.9, 5.06, 15.11], [-0.88, 5.16, 18.18], [-1.05, 8.49, 18.18], [1.92, 6.97, 18.18], [-5.95, 3.44, 19.51], [0.0, 6.87, 19.51], [-5.07, 5.15, 20.84], [4.02, 6.97, 20.84], [1.05, 8.49, 20.84], [-0.88, 8.59, 23.91], [1.93, 6.77, 23.91], [-1.05, 5.25, 23.91], [-0.0, 6.87, 25.24], [-8.93, 5.15, 25.25], [0.88, 8.59, 26.58], [1.05, 5.25, 26.58], [-1.92, 6.78, 26.58], [2.1, 3.44, 6.71], [-4.02, 6.77, 6.71], [-7.0, 5.25, 6.71], [2.98, 1.72, 8.04], [2.98, 5.15, 8.04], [3.86, 3.43, 9.37], [-4.91, 5.25, 9.37], [1.05, 1.62, 9.37], [-3.86, 6.88, 12.44], [4.91, 5.06, 12.44], [-1.05, 8.69, 12.44], [-2.98, 5.15, 13.77], [-2.98, 8.59, 13.78], [-2.1, 6.87, 15.11], [4.02, 3.53, 15.11], [7.0, 5.06, 15.11], [-6.83, 5.16, 18.18], [1.93, 3.34, 18.18], [-4.03, 6.97, 18.18], [5.95, 3.44, 19.51], [-5.95, 6.87, 19.51], [6.83, 5.15, 20.84], [-1.93, 6.97, 20.84], [4.03, 3.34, 20.84], [2.1, 3.44, 23.91], [-4.02, 6.77, 23.91], [-7.0, 5.25, 23.91], [2.98, 1.72, 25.24], [2.98, 5.15, 25.25], [3.86, 3.43, 26.58], [-4.91, 5.25, 26.58], [1.05, 1.62, 26.58], [-3.86, 3.44, 6.71], [-1.05, 1.62, 6.71], [4.9, 5.25, 6.71], [-2.98, 1.72, 8.04], [-2.98, 5.15, 8.04], [-2.1, 3.43, 9.37], [7.0, 5.25, 9.37], [4.03, 6.78, 9.37], [-0.88, 1.72, 12.44], [-1.05, 5.06, 12.44], [1.92, 3.53, 12.44], [-0.0, 0.0, 13.77], [0.0, 3.44, 13.78], [0.88, 1.71, 15.11], [-1.93, 3.53, 15.11], [1.05, 5.06, 15.11], [5.07, 5.16, 18.18], [-4.02, 3.34, 18.18], [-1.05, 1.81, 18.18], [-0.0, 3.44, 19.51], [-2.98, 1.72, 19.51], [0.88, 5.15, 20.84], [1.05, 1.82, 20.84], [-1.92, 3.34, 20.84], [-3.86, 3.44, 23.91], [-1.05, 1.62, 23.91], [4.9, 5.25, 23.91], [-2.98, 1.72, 25.24], [-2.98, 5.15, 25.25], [-2.1, 3.43, 26.58], [7.0, 5.25, 26.58], [4.03, 6.78, 26.58], [-1.6, 9.36, 41.28], [-2.98, 8.58, 41.29], [-1.61, 7.78, 41.29], [5.37, 5.99, 40.74], [7.86, 5.14, 40.02], [0.41, 0.85, 40.02], [-1.07, 1.69, 40.03], [-0.57, 7.73, 38.57], [-0.57, 9.4, 38.57], [-2.09, 6.86, 38.57], [-3.53, 7.69, 38.57], [6.84, 5.12, 38.57], [5.4, 4.29, 38.57], [-0.07, 1.72, 37.11], [7.34, 6.0, 37.12], [8.86, 5.12, 37.12], [-2.06, 8.57, 36.42], [0.41, 2.54, 35.71], [6.39, 5.99, 35.71], [0.41, 9.45, 35.71], [-3.55, 7.74, 34.25], [5.38, 4.25, 34.25], [-0.59, 9.44, 34.25], [6.89, 5.12, 34.25], [-0.59, 2.54, 34.25], [-2.04, 1.71, 34.25], [-3.04, 6.87, 32.77], [-0.08, 8.57, 32.82], [5.9, 5.13, 32.77], [-0.58, 0.84, 32.13], [-2.54, 7.67, 31.32], [-1.07, 8.57, 31.47], [6.4, 4.33, 31.32], [6.5, 5.13, 29.66], [-2.42, 1.69, 29.67], [0.61, 1.68, 29.94], [-0.96, 2.49, 30.02], [-8.33, 5.13, 29.92], [-0.96, 9.49, 30.01], [-6.06, 6.79, 41.28], [-7.44, 6.0, 41.29], [-6.07, 5.2, 41.29], [0.91, 3.42, 40.74], [3.4, 2.56, 40.02], [4.88, 3.42, 40.02], [3.4, 4.27, 40.03], [-5.04, 5.16, 38.57], [-5.04, 6.82, 38.57], [-6.55, 4.28, 38.57], [-8.0, 5.12, 38.57], [2.38, 2.54, 38.57], [0.94, 1.71, 38.57], [4.4, 4.29, 37.11], [2.88, 3.42, 37.12], [4.39, 2.54, 37.12], [-6.52, 5.99, 36.42], [4.87, 5.12, 35.71], [1.93, 3.42, 35.71], [-4.06, 6.87, 35.71], [-8.01, 5.16, 34.25], [0.92, 1.67, 34.25], [-5.06, 6.86, 34.25], [2.42, 2.55, 34.25], [3.87, 5.12, 34.25], [2.42, 4.29, 34.25], [1.43, 9.45, 32.77], [-4.55, 5.99, 32.82], [1.44, 2.55, 32.77], [3.88, 3.42, 32.12], [-7.0, 5.09, 31.32], [-5.54, 6.0, 31.46], [1.93, 1.75, 31.32], [2.04, 2.56, 29.66], [2.04, 4.26, 29.67], [5.07, 4.26, 29.93], [3.51, 5.07, 30.01], [-3.86, 7.71, 29.92], [-5.42, 6.91, 30.0], [2.86, 6.79, 41.28], [1.49, 6.0, 41.29], [2.86, 5.2, 41.29], [0.91, 8.57, 40.74], [3.4, 7.72, 40.02], [-4.05, 3.42, 40.02], [-5.53, 4.27, 40.03], [3.89, 5.16, 38.57], [3.89, 6.82, 38.57], [2.38, 4.28, 38.57], [0.93, 5.12, 38.57], [2.38, 7.7, 38.57], [0.94, 6.86, 38.57], [-4.53, 4.29, 37.11], [2.88, 8.57, 37.12], [4.39, 7.69, 37.12], [2.4, 5.99, 36.42], [-4.05, 5.12, 35.71], [1.93, 8.57, 35.71], [4.87, 6.87, 35.71], [0.91, 5.16, 34.25], [0.92, 6.83, 34.25], [3.87, 6.86, 34.25], [2.42, 7.7, 34.25], [-5.05, 5.12, 34.25], [-6.5, 4.29, 34.25], [1.43, 4.29, 32.77], [4.38, 5.99, 32.82], [1.44, 7.71, 32.77], [-5.05, 3.42, 32.12], [1.92, 5.09, 31.32], [3.39, 5.99, 31.46], [1.93, 6.9, 31.32], [2.03, 7.71, 29.67], [-6.89, 4.27, 29.67], [-3.86, 4.26, 29.93], [-5.43, 5.07, 30.02], [-3.86, 2.55, 29.92], [3.5, 6.91, 30.01], [-1.6, 4.21, 41.28], [-2.98, 3.42, 41.29], [-1.61, 2.62, 41.29], [-3.55, 5.99, 40.74], [-1.06, 5.14, 40.02], [0.41, 6.0, 40.02], [-1.07, 6.85, 40.03], [-0.57, 2.58, 38.57], [-0.57, 4.25, 38.57], [-2.09, 1.71, 38.57], [-3.53, 2.54, 38.57], [-2.08, 5.12, 38.57], [-3.53, 4.29, 38.57], [-0.07, 6.87, 37.11], [-1.58, 6.0, 37.12], [-0.07, 5.12, 37.12], [-2.06, 3.42, 36.42], [0.41, 7.69, 35.71], [-2.54, 5.99, 35.71], [0.41, 4.29, 35.71], [-3.55, 2.58, 34.25], [-3.54, 4.25, 34.25], [-0.59, 4.28, 34.25], [-2.04, 5.12, 34.25], [-0.59, 7.7, 34.25], [-2.04, 6.87, 34.25], [5.89, 6.87, 32.77], [-0.09, 3.42, 32.82], [-3.03, 5.13, 32.78], [-0.58, 5.99, 32.13], [-2.54, 2.51, 31.32], [-1.07, 3.41, 31.46], [-2.53, 4.32, 31.32], [-2.43, 5.13, 29.67], [-2.42, 6.84, 29.67], [0.6, 6.84, 29.93], [-0.96, 7.64, 30.02], [0.6, 5.13, 29.93], [-0.96, 4.33, 30.01]], "relaxed_positions_A": [[-0.88, 8.59, 6.71], [1.93, 6.77, 6.71], [-1.05, 5.25, 6.71], [0.0, 6.87, 8.04], [-8.93, 5.15, 8.04], [0.88, 8.59, 9.37], [1.05, 5.25, 9.37], [-1.92, 6.78, 9.37], [2.1, 6.88, 12.44], [-7.0, 5.06, 12.44], [-4.03, 3.53, 12.44], [2.98, 5.15, 13.77], [-5.95, 3.44, 13.78], [3.86, 6.87, 15.11], [1.05, 8.69, 15.11], [-4.9, 5.06, 15.11], [-0.88, 5.16, 18.18], [-1.05, 8.49, 18.18], [1.92, 6.97, 18.18], [-5.95, 3.44, 19.51], [0.0, 6.87, 19.51], [-5.07, 5.15, 20.84], [4.02, 6.97, 20.84], [1.05, 8.49, 20.84], [-0.87, 8.59, 23.89], [1.94, 6.77, 23.9], [-1.05, 5.25, 23.9], [0.0, 6.87, 25.22], [-8.92, 5.15, 25.23], [0.87, 8.59, 26.57], [1.05, 5.25, 26.56], [-1.92, 6.78, 26.56], [2.1, 3.44, 6.71], [-4.02, 6.77, 6.71], [-7.0, 5.25, 6.71], [2.98, 1.72, 8.04], [2.98, 5.15, 8.04], [3.86, 3.43, 9.37], [-4.91, 5.25, 9.37], [1.05, 1.62, 9.37], [-3.86, 6.88, 12.44], [4.91, 5.06, 12.44], [-1.05, 8.69, 12.44], [-2.98, 5.15, 13.77], [-2.98, 8.59, 13.78], [-2.1, 6.87, 15.11], [4.02, 3.53, 15.11], [7.0, 5.06, 15.11], [-6.83, 5.16, 18.18], [1.93, 3.34, 18.18], [-4.03, 6.97, 18.18], [5.95, 3.44, 19.51], [-5.95, 6.87, 19.51], [6.83, 5.15, 20.84], [-1.93, 6.97, 20.84], [4.03, 3.34, 20.84], [2.1, 3.44, 23.9], [-4.02, 6.77, 23.9], [-7.0, 5.25, 23.9], [2.98, 1.72, 25.23], [2.98, 5.15, 25.23], [3.85, 3.43, 26.57], [-4.89, 5.26, 26.58], [1.05, 1.62, 26.56], [-3.86, 3.44, 6.71], [-1.05, 1.62, 6.71], [4.9, 5.25, 6.71], [-2.98, 1.72, 8.04], [-2.98, 5.15, 8.04], [-2.1, 3.43, 9.37], [7.0, 5.25, 9.37], [4.03, 6.78, 9.37], [-0.88, 1.72, 12.44], [-1.05, 5.06, 12.44], [1.92, 3.53, 12.44], [0.0, 0.0, 13.77], [0.0, 3.44, 13.78], [0.88, 1.71, 15.11], [-1.93, 3.53, 15.11], [1.05, 5.06, 15.11], [5.07, 5.16, 18.18], [-4.02, 3.34, 18.18], [-1.05, 1.81, 18.18], [0.0, 3.44, 19.51], [-2.98, 1.72, 19.51], [0.88, 5.15, 20.84], [1.05, 1.82, 20.84], [-1.92, 3.34, 20.84], [-3.86, 3.44, 23.9], [-1.05, 1.62, 23.9], [4.9, 5.25, 23.9], [-2.98, 1.72, 25.23], [-2.98, 5.15, 25.23], [-2.1, 3.44, 26.56], [7.0, 5.25, 26.56], [4.03, 6.76, 26.58], [-1.58, 9.36, 41.3], [-2.96, 8.58, 41.31], [-1.59, 7.78, 41.31], [5.39, 5.99, 40.76], [7.88, 5.14, 40.04], [0.43, 0.85, 40.04], [-1.05, 1.69, 40.05], [-0.56, 7.73, 38.59], [-0.56, 9.4, 38.59], [-2.07, 6.86, 38.6], [-3.52, 7.69, 38.6], [6.86, 5.12, 38.59], [5.42, 4.29, 38.59], [-0.05, 1.72, 37.13], [7.36, 6.0, 37.14], [8.88, 5.12, 37.14], [-2.04, 8.57, 36.44], [0.43, 2.54, 35.73], [6.41, 5.99, 35.73], [0.43, 9.45, 35.73], [-3.53, 7.74, 34.27], [5.4, 4.25, 34.27], [-0.58, 9.44, 34.27], [6.9, 5.12, 34.27], [-0.57, 2.54, 34.27], [-2.02, 1.71, 34.27], [-3.01, 6.87, 32.79], [-0.07, 8.57, 32.85], [5.92, 5.12, 32.79], [-0.59, 0.84, 32.15], [-2.54, 7.67, 31.3], [-1.06, 8.57, 31.48], [6.39, 4.32, 31.3], [6.48, 5.16, 29.68], [-2.42, 1.68, 29.68], [0.6, 1.66, 29.94], [-0.96, 2.49, 30.02], [-8.36, 5.14, 29.92], [-0.97, 9.49, 30.04], [-6.05, 6.79, 41.3], [-7.42, 6.0, 41.31], [-6.05, 5.2, 41.31], [0.93, 3.42, 40.76], [3.42, 2.56, 40.04], [4.89, 3.42, 40.04], [3.41, 4.27, 40.05], [-5.02, 5.16, 38.59], [-5.02, 6.82, 38.59], [-6.53, 4.28, 38.6], [-7.98, 5.12, 38.6], [2.4, 2.54, 38.59], [0.95, 1.71, 38.59], [4.41, 4.29, 37.13], [2.9, 3.42, 37.14], [4.41, 2.54, 37.14], [-6.51, 5.99, 36.44], [4.89, 5.12, 35.73], [1.95, 3.42, 35.73], [-4.04, 6.87, 35.73], [-8.0, 5.16, 34.27], [0.94, 1.67, 34.27], [-5.04, 6.86, 34.27], [2.44, 2.55, 34.27], [3.89, 5.12, 34.27], [2.44, 4.29, 34.27], [1.45, 9.45, 32.79], [-4.53, 5.99, 32.84], [1.45, 2.55, 32.79], [3.87, 3.42, 32.13], [-7.01, 5.09, 31.3], [-5.52, 5.99, 31.47], [1.92, 1.74, 31.31], [2.04, 2.58, 29.69], [2.05, 4.24, 29.69], [5.05, 4.24, 29.91], [3.5, 5.08, 30.02], [-3.89, 7.73, 29.9], [-5.42, 6.9, 30.01], [2.88, 6.79, 41.3], [1.5, 6.0, 41.31], [2.87, 5.2, 41.31], [0.93, 8.57, 40.76], [3.42, 7.72, 40.04], [-4.03, 3.42, 40.04], [-5.52, 4.27, 40.05], [3.91, 5.16, 38.59], [3.91, 6.82, 38.59], [2.39, 4.28, 38.6], [0.95, 5.12, 38.6], [2.4, 7.7, 38.59], [0.95, 6.86, 38.59], [-4.51, 4.29, 37.13], [2.9, 8.58, 37.14], [4.41, 7.69, 37.14], [2.42, 5.99, 36.44], [-4.04, 5.12, 35.73], [1.95, 8.57, 35.73], [4.89, 6.87, 35.73], [0.93, 5.16, 34.27], [0.94, 6.83, 34.27], [3.89, 6.86, 34.27], [2.44, 7.7, 34.27], [-5.04, 5.12, 34.27], [-6.49, 4.29, 34.27], [1.45, 4.29, 32.79], [4.39, 5.99, 32.84], [1.45, 7.7, 32.79], [-5.05, 3.42, 32.15], [1.92, 5.1, 31.31], [3.4, 5.99, 31.47], [1.93, 6.9, 31.31], [2.02, 7.73, 29.68], [-6.9, 4.25, 29.68], [-3.87, 4.25, 29.93], [-5.43, 5.06, 30.03], [-3.88, 2.57, 29.93], [3.5, 6.92, 30.03], [-1.58, 4.21, 41.3], [-2.96, 3.42, 41.31], [-1.59, 2.62, 41.31], [-3.54, 5.99, 40.76], [-1.05, 5.14, 40.04], [0.43, 6.0, 40.04], [-1.05, 6.85, 40.05], [-0.56, 2.58, 38.59], [-0.56, 4.25, 38.59], [-2.07, 1.71, 38.6], [-3.52, 2.54, 38.6], [-2.07, 5.12, 38.59], [-3.51, 4.29, 38.59], [-0.05, 6.87, 37.13], [-1.57, 6.0, 37.14], [-0.05, 5.12, 37.14], [-2.04, 3.42, 36.44], [0.43, 7.69, 35.73], [-2.52, 5.99, 35.73], [0.43, 4.29, 35.73], [-3.53, 2.58, 34.27], [-3.53, 4.25, 34.27], [-0.58, 4.28, 34.27], [-2.02, 5.12, 34.27], [-0.57, 7.7, 34.27], [-2.02, 6.87, 34.27], [5.91, 6.87, 32.79], [-0.07, 3.42, 32.84], [-3.01, 5.12, 32.79], [-0.59, 6.0, 32.15], [-2.54, 2.52, 31.3], [-1.05, 3.41, 31.47], [-2.54, 4.32, 31.3], [-2.43, 5.15, 29.68], [-2.44, 6.82, 29.68], [0.58, 6.83, 29.93], [-0.97, 7.65, 30.04], [0.58, 5.16, 29.93], [-0.96, 4.34, 30.02]], "largest_force_eV_per_A": 0.079}, "notes_on_the_results": {"warnings": ["Real CrCl₃ is an antiferromagnet, whose ferromagnetic layers alternate in direction.", "The joined cell is the search's own, and wasn't started again from the lower bare film, so it may not be the lowest. A lower one would have a higher work, and could have another line-up and dipole.", "The comparison with measurements had each search's own bare slabs and joined cell, so it doesn't test a work that is found this way."], "why_null": "Values of electron_barrier_eV, hole_barrier_eV, work_of_separation_J_per_m2, interface_dipole_eV, shortest_distance_across_A, other_endings and bonding that aren't known to be sound are left out."}, "run_times": ["structure search with the learned potential PET-MAD and D3 (252 atoms): 499 s on 16 vCPUs (AMD EPYC).", "r²SCAN+rVV10 potentials and edges of a bulk crystal in our DFT code (8 atoms): 11 s on 16 vCPUs (AMD EPYC).", "HSE06 band edges of a bulk crystal in our DFT code (8 atoms): 15 s on 16 vCPUs (AMD EPYC).", "r²SCAN+rVV10 relaxation of a slab in our DFT code, 5 runs (96 to 252 atoms): 92 to 1,182 s each on 16 vCPUs (Intel Xeon).", "r²SCAN+rVV10 single point of a slab in our DFT code, 2 runs (252 atoms): 415 to 773 s each on 60 vCPUs (AMD EPYC, Intel Xeon).", "r²SCAN+rVV10 single point of a slab in our DFT code, 3 runs (96 to 156 atoms): 88 to 112 s each on 16 vCPUs (Intel Xeon).", "r²SCAN+rVV10 relaxation of the film that starts from the table's slab in our DFT code (156 atoms): 515 s on 16 vCPUs (Intel Xeon).", "r²SCAN+rVV10 single point of the film that starts from the table's slab in our DFT code (156 atoms): 265 s on 16 vCPUs (Intel Xeon).", "HSE06 band edges of CrCl₃, at listed points and over the zone, in our DFT code (8 atoms): 18 s on 16 vCPUs (AMD EPYC)."]}